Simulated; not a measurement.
{"formula": "YNi5Sb3", "space_group": "Cmcm", "property": "orbital make-up of the electronic states", "method": {"name": "r²SCAN, with Löwdin's projections of the states", "program": "our DFT code", "known_error": "In our tests on 61 crystals, our DFT code and VASP agreed within 0.05 eV on a centre and 1 point on a share nine times in ten, but another choice of orbitals often changes a share by 10 to 60% of itself, and typically moves a centre by 0.1 eV, or by 0.3 for an early metal's d and 0.7 for a metal's p."}, "notes": ["Our DFT code projects the states on free atoms' orbitals, made orthogonal by Löwdin's method, and our own script averages over energy, so counts and shares are approximate.", "A shell's centre is the mean energy of the middle 80% of its filled states, over all its element's atoms, and its marks are the means around their 10% and 90% points. Its count includes its share of the bonds, so a formally empty shell has one too.", "Energies are from the Fermi level, and states are counted down to −12 eV, or −17 for Y 4d, Sb 5s and Sb 5p. A shell may have gaps between its marks, so its centre is a mean and needn't be a level. Weight in a distant band can pull a mark far out, and the centre too.", "Densities of states are of both spins, and are converged to about 5%, except beside narrow peaks and in dips. Those at the Fermi level are averaged over about 0.1 eV, so beside a steep edge they take in its tail.", "The rest of the states lies in shells that aren't named, such as most elements' outer s, or in no orbital, as between the atoms. Most metals' empty p shells aren't projected on, so their neighbours' counts and shares take in part of that weight.", "The d shell of Y is wide enough to take in part of the neighbours' states, so its weight in the filled states and at the Fermi level can be too high.", "These states are calculated without spin–orbit coupling, which would split Sb 5p."], "caution": "The crystal's structure or ground state is in some doubt; see the notes after the results.", "structure": {"cell": {"a": 4.231, "b": 13.941, "c": 10.183}, "sites": [["Y", "4c", 0, 0.2621, 0.25], ["Ni", "4a", 0, 0, 0], ["Ni", "8f", 0, 0.1796, 0.5381], ["Ni", "8f", 0, 0.4606, 0.1217], ["Sb", "4c", 0, 0.9269, 0.25], ["Sb", "8f", 0, 0.3605, 0.5819]], "relaxed_in": "r²SCAN", "starting_structure": "a guess, made by putting other elements into a known structure and scaling its cell"}, "values": {"filled_shells": {"Y 4d": {"electrons_per_atom": 2.3, "centre_eV": -2.94, "lower_mark_eV": null, "upper_mark_eV": -0.4}, "Ni 3d": {"electrons_per_atom": 9.0, "centre_eV": -1.92, "lower_mark_eV": -3.6, "upper_mark_eV": -0.7}, "Sb 5s": {"electrons_per_atom": 1.6, "centre_eV": -10.45, "lower_mark_eV": -11.6, "upper_mark_eV": -5.9}, "Sb 5p": {"electrons_per_atom": 3.7, "centre_eV": -4.18, "lower_mark_eV": -6.3, "upper_mark_eV": -1.3}}, "states_at_the_fermi_level_per_eV_per_atom": 0.57, "mean_states_per_eV_per_atom_in_ranges_from_the_fermi_level": {"−1.5 to 0 eV": 1.29, "−0.3 to 0 eV": 0.62, "0 to 0.3 eV": 0.54, "0 to 1.5 eV": 0.41}, "shares_at_the_fermi_level_percent": {"Ni 3d": 59, "Sb 5p": 21, "Y 4d": 11, "Sb 5s": 3, "the rest": 6}, "states_at_the_fermi_level_per_eV_per_atom_of_its_element": {"Y 4d": 0.55, "Ni 3d": 0.6, "Sb 5s": 0.044, "Sb 5p": 0.36}}, "ground_state": {"method": "r²SCAN", "program": "our DFT code", "energy_above_hull_meV_per_atom": 79, "magnetic_order": "none"}, "notes_on_the_results": {"notes": ["Part of Y 4d lies far down, among the s bands, which pull its lower mark down to −8.5 eV, so that isn't given as a value.", "Within 1.5 eV of the Fermi level the density of states, per eV and atom and averaged over about 0.1 eV, is highest (2.30) at −0.95 eV. It stays above half of that from −2.88 to −0.53 eV, which reaches beyond those 1.5 eV. Within 1.5 eV of the Fermi level it is lowest (0.15) at the upper end of that range.", "The remaining notes are on the crystal's structure and ground state.", "The crystal's relaxation moved far from the starting structure."]}, "run_times": {"this_property": ["Our DFT code, r²SCAN single point with density of states (18 atoms, 324 k-points, 1,792-point k-mesh for the density of states): 3.2 min on 16 vCPUs (Intel Xeon)."]}}